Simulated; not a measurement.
{"subject": "The ideal tensile strength of the Σ5 (310)[001] symmetric tilt boundary of Mo (bcc), with N as an interstitial", "series": ["Tensile strength of the Σ5 (310)[001] symmetric tilt boundary of Mo (bcc) with guests, at 3.2 atoms per nm²", "Tensile strength of grain boundaries of Mo (bcc) with N"], "method": "Plane-wave PAW DFT in VASP 6.6.1 (our patched build, which its runs name), at 0 K, without vibrations or spin–orbit coupling. A periodic bicrystal is stretched along its boundaries' normal, with its width held at the bulk's and no shear strain, and its atoms are relaxed at each step. The strength is the highest normal stress on that path. r²SCAN, PBEsol and RPBE each have a path of their own, on their own lattice and with their own random shaking. The cell is too small for a crack or a dislocation to start locally, so this is an ideal strength, far above a real one. The cell has 52 sites, is 5.2 Å across at its narrowest, and has two equivalent boundaries about 13 Å apart. Their starting form was proposed by a search on potentials, relaxed by DFT in our DFT code, and scaled to VASP's lattice. Strains count from that clean cell's height. Each boundary has one N atom for every 0.31 nm², started at the site that was lowest for it in a wider cell, though another may be lower at this coverage. Whether so much would gather there isn't tested. A large guest's path starts compressed, and that of a small one on a site may start stretched. The clean boundary is pulled in the same cell, which may be wider than its smallest repeat, and so weaker. The steps are of 3% strain, until the stress has fallen by a fifth, or for three steps after its highest. A bicrystal goes on past such a fall while it has slid more than it has opened, and for up to six steps after its highest while its stress is rising again. Two more, of 1.5% and 0.75%, then start from the highest point so far, and from any earlier peak that it fell a fifth from. Each step's start is shaken by 0.02 Å, and relaxed without symmetry, by an optimiser of ours, to 0.008 eV/Å, or until its stress is 30% under the highest. So a stress that is marked as not fully relaxed shows only where we stopped, and might have fallen to nothing. No test for saddles follows, and the highest point usually lies slightly past an instability. The datasets are Mo_sv and N, the cutoff is 520 eV, and the Gaussian smearing is 0.15 eV. The bicrystal's mesh is 5×6×1. Stresses are corrected for the basis's own (Pulay) stress, which was found from the bulk's energies, and is +0.0 GPa in r²SCAN. The k-points that are listed for the lattice's runs are counted before the crystal's symmetry reduced them. The paths have no spin. r²SCAN's highest point is also solved from a start with parallel moments on its transition metals, though a rough first run in PBEsol can remove weak ones.", "known_errors": "In our tests, other shaking and a finer k-mesh changed 15 strengths of six boundaries by a median 2%, but one by over 10% (Cu with Bi), and moved Cu's stresses before the peak by up to 9% of its strength, and Al's by about 5%. Merely rerunning an Ir boundary that rearranges changed its strength by up to 12%. Doubling the cell's narrow side lowered the strength of Mo's Σ5 (310) by 11%, and made the Σ3 (111) of Mo and W give way sooner too, but didn't change that of NiAl's Σ5 (310). A second code, our DFT code, with the unstretched cell's height and shear relaxed, gave seven r²SCAN strengths from 5% lower to 0.5% higher. ", "lab_check": "This sort passed its lab check, of the sign of a guest's effect in metals, but with no margin. By the median of two or three boundaries, r²SCAN had the right sign for 36 of 37 pairs of guest and metal that mechanical tests find embrittled, and for 4 of 6 that they find strengthened. Three of those six changes are within 2% of zero, and it wrongly has Th weaken Ir by about 30%. Two more pairs had too few values. Most of the measurements are loose, and the strengths' sizes are unchecked.", "doubts": ["Some of these results are doubtful; see the notes after them."], "the_clean_boundary": {"strain_percent_and_stress_GPa": {"r²SCAN": [[0.0, -0.1], [3.0, 11.1], [6.0, 20.0], [9.0, 26.9], [10.5, 29.7], [11.25, 30.9], [12.0, 18.5, "not fully relaxed"]], "PBEsol": [[0.0, -0.3], [3.0, 11.1], [6.0, 20.3], [9.0, 27.3], [10.5, 30.1], [11.25, 31.3], [12.0, 17.9, "not fully relaxed"]], "RPBE": [[0.0, -0.6], [3.0, 9.7], [6.0, 17.9], [9.0, 24.0], [10.5, 26.5], [11.25, 16.7, "not fully relaxed"], [12.0, 16.3, "not fully relaxed"]]}, "strength_GPa": {"r²SCAN": 30.9, "PBEsol": 31.3, "RPBE": 26.5}, "r²SCAN_at_the_highest_stress": {"mean_sideways_stress_GPa": 16.6, "shear_stress_on_the_plane_GPa": 0.0}, "r²SCAN_structures": {"most_stretched_bond": {"atoms": "Mo–Mo", "length_A": {"at_0_percent": 2.53, "at_the_highest_stress": 2.85}, "its_nearer_atom_from_a_boundary_A": 1.2}, "roomiest_hole": {"at_0_percent": {"radius_to_the_nearest_nucleus_A": 2.2, "that_atom's_first_distance_from_a_boundary_A": 1}, "at_the_highest_stress": {"radius_to_the_nearest_nucleus_A": 2.2, "that_atom's_first_distance_from_a_boundary_A": 0}, "at_12_percent_not_fully_relaxed": {"radius_to_the_nearest_nucleus_A": 2.8, "that_atom's_first_distance_from_a_boundary_A": 1}}, "largest_sideways_slip_between_neighbours_A": {"at_the_highest_stress": 0.1, "at_12_percent_not_fully_relaxed": 0.9}}}, "the_boundary_with_N": {"strain_percent_and_stress_GPa": {"r²SCAN": [[0.0, -2.8], [3.0, 9.5], [6.0, 19.0], [9.0, 26.0], [9.75, 23.8], [10.5, 24.9], [12.0, 24.4], [15.0, 15.6, "not fully relaxed"]], "PBEsol": [[0.0, -3.0], [3.0, 9.5], [6.0, 19.2], [9.0, 22.6], [12.0, 28.6], [12.75, 29.4], [13.5, 24.1], [15.0, 19.2, "not fully relaxed"], [18.0, 18.1, "not fully relaxed"], [21.0, 18.4, "not fully relaxed"]], "RPBE": [[0.0, -2.9], [3.0, 8.2], [6.0, 16.8], [9.0, 19.7], [12.0, 24.0], [12.75, 24.2], [13.5, 16.5, "not fully relaxed"], [15.0, 16.8, "not fully relaxed"]]}, "last_stress_before_it_first_gave_way_GPa": {"PBEsol": 19.2, "RPBE": 16.8}, "strength_GPa": {"r²SCAN": 26.0, "PBEsol": 29.4, "RPBE": 24.2}, "r²SCAN_at_the_highest_stress": {"mean_sideways_stress_GPa": 13.3, "shear_stress_on_the_plane_GPa": 0.0}, "r²SCAN_structures": {"most_stretched_bond": {"atoms": "Mo–N", "length_A": {"at_0_percent": 2.26, "at_the_highest_stress": 2.58}, "its_nearer_atom_from_a_boundary_A": 0.0}, "roomiest_hole": {"at_0_percent": {"radius_to_the_nearest_nucleus_A": 2.1, "that_atom's_first_distance_from_a_boundary_A": 1}, "at_the_highest_stress": {"radius_to_the_nearest_nucleus_A": 2.1, "that_atom's_first_distance_from_a_boundary_A": 0}, "at_15_percent_not_fully_relaxed": {"radius_to_the_nearest_nucleus_A": 3.1, "that_atom's_first_distance_from_a_boundary_A": 1}}, "largest_sideways_slip_between_neighbours_A": {"at_the_highest_stress": 0.2, "at_15_percent_not_fully_relaxed": 2.4}}}, "result": {"strength_GPa": {"r²SCAN": 26.0, "PBEsol": 29.4, "RPBE": 24.2}, "change_from_the_clean_boundary_percent": {"r²SCAN": -15.7, "PBEsol": -6.2, "RPBE": -8.8}, "agreement": "The methods span 18% of the highest strength. In r²SCAN it's weaker than the clean boundary. In PBEsol and RPBE it's within 10% of the clean boundary, which is too close to tell. In PBEsol and RPBE a boundary rearranged before its highest stress, so that comparison is less sure."}, "structure": {"about": "The bicrystal at its highest stress, relaxed in r²SCAN, in Cartesian Å. Its boundaries began near 0.5 and 0.0 of its height.", "cell": [[6.31, 0.0, 0.0], [-1.578, 4.989, 0.0], [0.0, 0.0, 28.807]], "atoms": ["Mo 1.46 4.29 0.04", "Mo 0.97 1.50 1.42", "Mo 2.78 3.61 2.39", "Mo 2.76 0.58 3.43", "Mo 1.18 2.56 4.54", "Mo 2.75 4.52 5.60", "Mo 2.75 1.50 6.66", "Mo 1.17 3.49 7.74", "Mo 1.17 0.48 8.80", "Mo 2.75 2.46 9.86", "Mo 4.34 4.42 10.95", "Mo 1.20 1.42 11.97", "Mo 2.59 3.40 13.22", "Mo 3.27 0.71 14.44", "Mo 3.76 3.50 15.83", "Mo 1.96 1.39 16.80", "Mo 1.97 4.42 17.84", "Mo 3.55 2.44 18.94", "Mo 1.99 0.48 20.00", "Mo 1.98 3.50 21.06", "Mo 3.56 1.52 22.14", "Mo 3.56 4.52 23.20", "Mo 1.98 2.54 24.27", "Mo 0.40 0.58 25.35", "Mo 3.53 3.58 26.37", "Mo 2.14 1.60 27.62", "Mo 4.78 4.39 28.73", "Mo 4.17 1.59 1.22", "Mo -0.37 3.57 2.44", "Mo 5.90 0.56 3.47", "Mo 4.33 2.54 4.53", "Mo -0.41 4.53 5.61", "Mo -0.40 1.52 6.67", "Mo 4.33 3.50 7.73", "Mo 4.33 0.48 8.79", "Mo -0.40 2.45 9.86", "Mo 1.18 4.44 10.97", "Mo 4.35 1.39 11.99", "Mo -0.62 3.51 13.01", "Mo -0.05 0.61 14.32", "Mo 0.56 3.41 15.62", "Mo 5.10 1.43 16.85", "Mo -1.17 4.44 17.87", "Mo 0.40 2.46 18.94", "Mo 5.14 0.47 20.01", "Mo 5.14 3.48 21.07", "Mo 0.41 1.50 22.14", "Mo 0.41 4.52 23.19", "Mo 5.13 2.55 24.27", "Mo 3.55 0.56 25.38", "Mo 0.38 3.61 26.39", "Mo 5.35 1.49 27.41", "N 1.58 1.93 14.47", "N 3.15 3.08 0.06"]}, "notes_on_the_results": {"doubts": ["In PBEsol and RPBE, the boundary with N gave way in part before its highest stress, so that is a rearranged structure's, and may depend much on the steps and the shaking."]}, "run_times": ["r²SCAN stresses of the perfect crystal, for its lattice, in VASP (1 atoms): 112 s on 16 vCPUs (AMD EPYC).", "PBEsol stresses of the perfect crystal, for its lattice, in VASP (1 atoms): 44 s on 16 vCPUs (AMD EPYC).", "RPBE stresses of the perfect crystal, for its lattice, in VASP (1 atoms): 45 s on 16 vCPUs (Intel Xeon).", "r²SCAN relaxation in VASP, 15 runs (52 to 54 atoms): 1,883 to 29,614 s each on 32 vCPUs (AMD EPYC, Intel Xeon).", "r²SCAN single point from other starting moments in VASP, 2 runs (52 to 54 atoms): 2,096 to 2,182 s each on 32 vCPUs (AMD EPYC).", "PBEsol relaxation in VASP, 17 runs (52 to 54 atoms): 966 to 10,485 s each on 32 vCPUs (AMD EPYC, Intel Xeon).", "RPBE relaxation in VASP, 15 runs (52 to 54 atoms): 1,190 to 13,767 s each on 32 vCPUs (AMD EPYC, Intel Xeon)."]}